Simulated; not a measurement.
{"formula": "Ra2PBr", "space_group": "R-3m", "property": "band gap", "method": {"name": "HSE06, without phonons or spin–orbit coupling, but for the values that name the coupling", "program": "dft", "known_error": "In our tests on 150 semiconductors to which it gave 1 to 4 eV, HSE06 missed the measured gap by 0.3 eV on average, and was up to about 1 eV too narrow in ionic ones."}, "notes": ["The change that spin–orbit coupling makes to the gap is from HSE06 made self-consistent with it.", "In our tests on 16 gaps under 4 eV, HSE06 with the coupling was 0.2 eV narrower than measured on average, and it can be 1 eV narrower in an ionic crystal.", "Coordinates of k are in the reciprocal axes of the conventional cell.", "The remaining notes are on the crystal's structure and ground state.", "Nearly all the compounds of Ra from which the hull is built are copies of like elements' compounds, so a missing competing phase is likelier than usual."], "structure": {"cell": {"a": 4.816, "c": 24.081}, "sites": [["Ra", "6c", 0, 0, 0.2615], ["P", "3a", 0, 0, 0], ["Br", "3b", 0, 0, 0.5]], "relaxed_in": "r²SCAN+rVV10", "starting_structure": "a guess, made by putting other elements into another crystal's structure, with its cell estimated from like compounds, by learned potentials and a fit to DFT's volumes"}, "values": {"band_gap_eV": 1.93, "gap_type": "direct", "valence_top_at": "zone-boundary point k = (0, 0.5, 1)", "conduction_bottom_at": "zone-boundary point k = (0, 0.5, 1)", "least_direct_gap_eV": 1.93, "band_gap_with_spin_orbit_eV": 1.79, "least_direct_gap_with_spin_orbit_eV": 1.79}, "ground_state": {"method": "r²SCAN+rVV10", "program": "dft", "energy_above_hull_meV_per_atom": 0, "band_gap_eV": 1.44, "band_gap_with_spin_orbit_eV": 1.31, "magnetic_order": "none"}, "run_times": {"this_property": ["HSE06 single point with band energies, 2 runs (4 atoms): 8 s (25 k-points, bands at 1 k-point) and 14 s (108 k-points, bands at 2 k-points) on 16 vCPUs (Intel Xeon).", "HSE06+SOC single point with band energies (4 atoms, 25 k-points, bands at 1 k-point): 2.7 min on 16 vCPUs (Intel Xeon).", "Together these used 49 vCPU-minutes."]}}